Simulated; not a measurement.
{"formula": "SrThV2O8", "space_group": "I-4m2", "property": "Bader charges", "method": {"name": "r²SCAN, with Bader's analysis of the density", "program": "our DFT code", "known_error": "In our tests on over 100 crystals, our DFT code's and VASP's mean charges of an element differed by 0.01 e in the median, and by about 0.3 e at most, in perchlorates, where our DFT code's match a calculation with all the electrons."}, "notes": ["A Bader charge is not an oxidation state: in a salt it's usually smaller, and in an alloy it also counts how the atoms share the space.", "Our own script averages the atoms' charges, and gives any maximum of the density on a bond between two like atoms of a non-metal or metalloid to those atoms.", "The values leave out spin–orbit coupling.", "The remaining notes are on the crystal's structure and ground state.", "In our tests on thirteen oxides of pentavalent V, the gap in r²SCAN was from 13% narrower than the measured one to 30% wider, and more often wider."], "structure": {"cell": {"a": 7.413, "c": 6.484}, "sites": [["Sr", "2a", 0, 0, 0], ["Th", "2c", 0, 0.5, 0.25], ["V", "2b", 0, 0, 0.5], ["V", "2d", 0, 0.5, 0.75], ["O", "8i", 0.1845, 0, 0.6593], ["O", "8i", 0.3277, 0, 0.0749]], "relaxed_in": "r²SCAN", "starting_structure": "a guess, made by putting other elements into another crystal's structure, and relaxing or resizing it with learned potentials"}, "values": {"mean_charges_e": {"Sr": 1.66, "Th": 2.88, "V": 2.26, "O": -1.13}, "mean_basin_volumes_Å3": {"Sr": 15.5, "Th": 17.4, "V": 7.6, "O": 16.3}}, "ground_state": {"method": "r²SCAN", "program": "our DFT code", "energy_above_hull_meV_per_atom": 0, "magnetic_order": "none"}, "run_times": {"this_property": ["Our DFT code, r²SCAN single point with Bader charges (12 atoms, 6×6×6 k-mesh): 21 s on 4 vCPUs (Intel Xeon)."]}}